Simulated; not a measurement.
{"formula": "RbFeTe2", "space_group": "C2/c", "property": "effective masses", "method": {"name": "r²SCAN+rVV10 without spin–orbit coupling or phonons, as the bare bands' conductivity masses, averaged over each edge's carriers at 300 K", "program": "The DFT code and BoltzTraP2 26.3.1", "known_error": "We have no test on magnets, whose masses depend strongly on the functional."}, "notes": ["A carrier's mass is the harmonic mean over directions.", "The distance to the next band is the least at one k-point, among the states within 0.1 eV of the edge.", "Spin–orbit coupling on its heavy atoms can change the masses markedly.", "The moments are held in their order, which a real crystal may have lost at 300 K. Another order, even of nearly the same energy, can halve or double a heavy mass.", "Coordinates of k are in the reciprocal axes of the conventional cell.", "The remaining notes are on the crystal's structure and ground state.", "r²SCAN's large moments can open a gap in a chalcogenide or pnictide of Fe, Co or Ni that is really a metal, as FeSe is, though a real gap may also be over twice as wide.", "r²SCAN+rVV10 can choose the wrong magnetic order, or give one to a crystal that really has none."], "caution": "Some of these results are doubtful; see the notes after them.", "values": {"electron_mass_mₑ": 2.7, "electron_masses_by_direction_mₑ": {"at 3° from a": 2.1, "along b": 2.9, "at 3° from the normal to the ab plane": 3.6}, "electron_density_of_states_mass_mₑ": 3.5, "effective_density_of_conduction_states_at_300_K_per_cm3": 1.6e+20, "conduction_bottom_at": "zone-boundary point k = (0, 1, 0)", "distance_to_the_next_conduction_band_of_its_spin_eV": 0.03, "hole_mass_mₑ": 0.89, "hole_masses_by_direction_mₑ": {"at 12° from c": 0.52, "along b": 0.87, "at 12° from the normal to the bc plane": 3.6}, "hole_density_of_states_mass_mₑ": 1.5, "effective_density_of_valence_states_at_300_K_per_cm3": 4.7e+19, "valence_top_at": "near k = (0.15, 0, −0.46)", "distance_to_the_next_valence_band_of_its_spin_eV": 0.29}, "structure": {"cell": {"a": 7.811, "b": 12.753, "c": 6.098, "beta": 113.54}, "sites": [["Rb", "4e", 0, 0.1352, 0.25], ["Fe", "4e", 0, 0.5028, 0.25], ["Te", "8f", 0.2002, 0.3846, 0.1061]], "relaxed_in": "r²SCAN+rVV10", "starting_structure": "a guess, made by putting other elements into another crystal's structure, and relaxing or resizing it with learned potentials"}, "ground_state": {"method": "r²SCAN+rVV10", "program": "dft", "energy_above_hull_meV_per_atom": 0, "magnetic_order": "antiferromagnetic"}, "notes_on_the_results": {"notes": ["HSE06 puts the conduction bottom at zone-boundary point k = (0.5, 0.5, 0), so the electrons' masses may differ from these.", "HSE06 puts the valence top at zone-boundary point k = (0, 0, 0.5), so the holes' masses may differ from these.", "The gap of these bands, 0.76 eV, is well under HSE06's, 1.37, but HSE06 can overstate the gaps of such compounds, so either may be the nearer."]}, "run_times": {"this_property": ["r²SCAN+rVV10 single point with band energies, 6 runs (8 atoms, 150 k-points, spin-polarised): from 19 s (bands at 64 k-points) to 75 s (bands at 320 k-points) on 16 vCPUs, summing to 4.7 min.", "BoltzTraP2, band interpolation and Boltzmann transport (8 atoms, 14 bands, 571 irreducible k-points): 10 s on 4 vCPUs (AMD EPYC).", "Together these used 76 vCPU-minutes."]}}